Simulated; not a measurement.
{"formula": "Ag5BiF8", "space_group": "I-4", "property": "Pockels effect", "method": {"name": "r²SCAN perturbation theory for χ⁽²⁾, the Raman tensors, the Born charges and the vibrations at Γ, in a clamped cell at 0 K and at low optical frequency", "program": "The DFT code, with our own scripts for combining those by Veithen, Gonze and Ghosez's formula", "known_error": "The error of these figures isn't known, since our tests against measurement counted no such run."}, "notes": ["The values leave out spin–orbit coupling.", "The remaining notes are on the crystal's structure and ground state.", "r²SCAN puts Cu's and Ag's filled d levels too high, so such a compound's gap is typically 1 to 2 eV too narrow, and can close."], "caution": "Some of these results are doubtful; see the notes after them.", "structure": {"cell": {"a": 7.301, "c": 7.365}, "sites": [["Ag", "2a", 0, 0, 0], ["Ag", "8g", 0.0927, 0.2504, 0.6635], ["Bi", "2c", 0, 0.5, 0.25], ["F", "8g", 0.0478, 0.3214, 0.9834], ["F", "8g", 0.0706, 0.2009, 0.3345]], "relaxed_in": "r²SCAN", "starting_structure": "a guess, made by putting other elements into another crystal's structure, and relaxing or resizing it with learned potentials"}, "values": {"largest_r_pm_per_V": null, "largest_n3r_pm_per_V": null, "largest_n3r_over_the_permittivity_along_the_field_pm_per_V": null}, "ground_state": {"method": "r²SCAN", "program": "dft", "energy_above_hull_meV_per_atom": 1, "magnetic_order": "none"}, "notes_on_the_results": {"notes": ["This run failed a check, so its figures are only in these notes, as calculated, and aren't given as values. The polar vibrations' springs are so weak, above all that of the one at 29 cm⁻¹, that an error of 0.06 eV/Å² in the force constants could change the result by more than a quarter. That vibration's kinetic energy is 67% Ag and 32% F.", "The electrons' response keeps r²SCAN's own gap, which is about 2.1 eV on its k-mesh, though a mesh can miss the band edges. The cell is clamped, as above its acoustic resonances, so the part that a piezoelectric strain adds is left out.", "r in pm/V, with its electrons' and its ions' parts in brackets, and x, y and z along a, b and c: r₆₃ = −1.05 (−0.05, −1.00), r₁₃ = −0.90 (+0.32, −1.21), r₄₁ = +0.23 (−0.05, +0.28), r₅₁ = −0.09 (+0.31, −0.40), and symmetry gives the rest.", "The largest coefficient for any polarisation of the light and direction of the field is 1.38 pm/V, for light polarised at θ = 90° from z and φ = 25° from x, and a field along c. The clamped permittivity along that field is 21.2.", "Of that coefficient, taken as positive, the electrons give −0.16 pm/V and the ions +1.55. The ions' largest parts come from the vibrations at 29 cm⁻¹ (+1.02 pm/V, with its kinetic energy 67% on Ag and 32% on F) and 37 cm⁻¹ (+0.52 pm/V, with 90% on Ag). An assumed error of 0.06 eV/Å² in the force constants could change the largest r by about 0.54 pm/V.", "The electrons' refractive index n at low frequency is 1.946 for light polarised across c and 1.977 along it. A field E changes the refractive index n by −n³rE/2.", "The product n³r reaches 10.2 pm/V, for about the same light and field as r.", "The ratio of n³r to the clamped permittivity along the field reaches 0.48 pm/V, for about the same light and field as r."]}, "run_times": {"this_property": ["r²SCAN DFPT Raman tensors and χ⁽²⁾ with their ground state (14 atoms, 4×4×4 k-mesh, further k-points of its own for the field's response): 2.3 min on 16 vCPUs (Intel Xeon).", "r²SCAN DFPT Γ-point phonons, permittivity and Born charges with their ground state (14 atoms, 72 k-points, further k-points of its own for the field's response): 75 s on 16 vCPUs (Intel Xeon).", "Together these used 57 vCPU-minutes."]}}